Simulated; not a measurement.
{"property": "cleavage", "host": "MgF2", "host_structure": "rutile-type", "plane": "(1 0 1)", "series": ["The cleavage of rutile-type MgF2", "The cleavage of rutile-type crystals on (1 0 1)"], "definition": "The work of separation is the energy to part the crystal at a cut, per unit area, and so is the sum of the two new faces' energies. The rigid one moves the two sides apart with no atom relaxed, and the traction is its slope with the opening. The cut is the one with the lowest relaxed work that was found in the plane's own cell, and the lowest work also counts any wider cell that was searched. Griffith's toughness is the stress intensity at which a sharp mode-I crack on this plane releases the lowest work, by anisotropic elasticity in plane strain. It is given as a range over the directions of the crack's front. It leaves out lattice trapping and plastic flow, so a ductile metal's real toughness is far higher. The z axis is the plane's normal, so a slab's upper face is (1 0 1).", "method": "r²SCAN in VASP 6.6.1 (a patched build), on 42 atoms that are 17.7 Å thick, in a cell of 4.61 × 5.52 Å, with about 12.5 Å of vacuum once they're apart. The learned potential PET-MAD ranked 21 cuts of the plane's own cell, and searched the lowest for other forms, in 102 relaxations from shakes and bursts of heat. It searched 3 doubled cells likewise, for reconstructions and stepped cuts, in 2774 more. r²SCAN then relaxed the starts that are listed, and every value and structure here is DFT's. No atom was added or removed, and a reconstruction of a longer period would be missed. Proposed forms in which a layer peels off were left out, since in a metastable crystal they begin another phase. So were clean faces on which the search's heat or hard shakes had put an atom on another element's site, or sunk one metal below another, which takes diffusion. The slab's middle, with 10 of its atoms, was held as in the crystal. The rest was relaxed on 8 k-points, and the energy is on 20 k-points, with Gaussian smearing of 0.07 eV and, where its faces differ, a dipole correction. A relaxation had that only if the slab has a gap and its two vacuum levels differ by over 1 eV. The closed cell has the same points in the plane, and its cut was opened by lengthening its third vector. All values are from plane waves to 600 eV and the PAW datasets Mg and F_GW_new. Stresses were corrected for the basis's Pulay stress. Moments, parallel on each face, were tried on the atoms that lose bonds, in the rigid cut and in any low slab with a gap under 0.6 eV. A magnetic state is given if it's over 4 meV lower, so where moments are just setting in, a traction can be too high by a few per cent of the peak. PBEsol and r²SCAN+rVV10 repeated the key energies, and the traction at r²SCAN's peak, as single points on its structures, strained to their own lattices, but for r²SCAN+rVV10, which is on r²SCAN's. HSE06 repeated the relaxed work on the unstrained structures and 12 k-points, with r²SCAN's change to the finer mesh added. The other functionals had the starting moments of r²SCAN's magnetic states, and tried no others. Bader's charges are from critic2. Neighbours are listed out to 2.41 Å, or to 1.22 times the nearest one's distance if that is more, and gaps are those on the k-mesh. There is no spin–orbit coupling, zero-point motion or temperature.", "known_errors": "On the cases calculated so far, the main method missed its check against published measurements, most of them taken from abstracts or at second hand: Griffith's toughness was off by 31% (0.18 MPa√m) at the median of 37 measured planes of brittle crystals, and too low in 25, and the order was right in 92% of the pairs whose measurements differ by over 30%. The plane of lowest toughness was one that is seen to cleave most readily in 36 of 47 crystals. In a sample of planes, a finer k-mesh or a thicker slab moved the work by under 1%, but by 3% where a face reconstructs deeply. Single points in a second code, our DFT code, on the same structures gave most works within 2%, and all within about 4%. With dispersion a slab still attracts its images: twice the vacuum raised such functionals' works by up to 0.013 J/m², which is 3% of a layered crystal's. A harder search of the wider cells was then added wherever a wider form competes, except in metallic elements, but such a plane may have a still lower one. The traction is that of the cut of the lowest rigid work, and on the learned potential another cut's peak is over 10% lower in 4% of planes.", "rigid_work_of_separation_J_per_m2": {"r2SCAN": 2.15, "PBEsol": 1.913, "r2SCAN+rVV10": 2.39}, "relaxed_work_of_separation_J_per_m2": {"r2SCAN": 1.83, "PBEsol": 1.593, "r2SCAN+rVV10": 2.07, "HSE06": 1.551}, "agreement_on_the_lowest_work": "The methods span 0.519 J/m², or 29% of their mean size.", "peak_traction_GPa": {"r2SCAN": 17.9, "PBEsol": 16.3, "r2SCAN+rVV10": 18.8}, "agreement_on_the_traction": "The methods span 2.5 GPa, or 14% of their mean size.", "opening_at_the_peak_r2SCAN_ang": 0.41, "Griffith_toughness_r2SCAN_MPa_sqrt_m": [0.54, 0.55], "stiffness_along_the_normal_r2SCAN_GPa": 196, "cut": {"bonds_broken_in_the_cell": "4 Mg–F of 1.99 Å", "outermost_atoms": "2 F on both faces", "gap_between_its_atomic_planes_ang": 1.0, "bonds_broken_per_nm2": 15.7, "rigid_work_per_broken_bond_r2SCAN_eV": 0.85}, "perfect_crystal_r2SCAN": {"space_group": "P4_2/mnm (136)", "conventional_cell_to_which_the_indices_refer": {"a_ang": 4.61, "c_ang": 3.035}, "gap_eV": 8.1, "atoms": [{"element": "F", "neighbours_ang": "1 Mg at 1.975, 2 Mg at 1.988", "bader_charge_e": -0.86}, {"element": "Mg", "neighbours_ang": "2 F at 1.975, 4 F at 1.988", "bader_charge_e": 1.72}]}, "rigid_opening_r2SCAN": {"columns": ["opening_ang", "energy_J_per_m2", "traction_GPa", "gap_eV"], "rows": ["0 | 0.0 | 0.0 | 8.1", "0.15 | 0.106 | 12.5 | 8.0", "0.3 | 0.335 | 17.2 | 7.8", "0.41 | 0.529 | 17.9 | 7.63", "0.45 | 0.6 | 17.8 | 7.56", "0.6 | 0.858 | 16.5 | 7.32", "0.8 | 1.161 | 13.7 | 7.01", "1.05 | 1.455 | 10.0 | 6.69", "1.4 | 1.734 | 6.2 | 6.37", "1.9 | 1.953 | 2.91 | 6.14", "2.6 | 2.079 | 1.28 | 6.09", "3.6 | 2.131 | 0.24 | 6.19", "apart | 2.148 | – | 6.48"]}, "starts_on_the_coarser_mesh_r2SCAN": [{"start": "the rigid cut", "work_J_per_m2": 1.83, "ended": "as the one given"}, {"start": "a shake of the best", "work_J_per_m2": 1.83}], "relaxed_slab_r2SCAN": {"slab_gap_eV": 7.12, "ionisation_energy_of_the_highest_filled_level_which_may_be_a_surface_state_eV": 8.79, "outermost_atoms_of_either_face": [{"element": "F", "depth_ang": 0.0, "moved_outwards_ang": -0.04, "moved_sideways_ang": 0.02, "neighbours_ang": "1 Mg at 1.889, 1 Mg at 1.909", "bader_charge_e": -0.86}, {"element": "Mg", "depth_ang": 0.77, "moved_outwards_ang": -0.04, "moved_sideways_ang": 0.15, "neighbours_ang": "1 F at 1.889, 1 F at 1.909, 1 F at 1.950, 1 F at 2.012, 1 F at 2.050", "bader_charge_e": 1.73}, {"element": "F", "depth_ang": 1.43, "moved_outwards_ang": 0.06, "moved_sideways_ang": 0.03, "neighbours_ang": "1 Mg at 2.012, 1 Mg at 2.030, 1 Mg at 2.050", "bader_charge_e": -0.87}], "structure": {"cell_ang": [[4.61, 0.0, 0.0], [0.0, 5.52, 0.0], [0.0, 0.0, 29.2]], "atoms_ang": ["F -3.233 2.693 6.292", "F -3.682 -0.067 6.292", "Mg 0.134 -1.599 7.062", "Mg -2.439 1.161 7.062", "F -1.399 -0.477 7.723", "F -0.906 2.283 7.723", "F -3.209 1.026 8.849", "F -3.706 -1.734 8.849", "Mg -0.024 -3.337 9.549", "Mg -2.281 -0.577 9.549", "F -1.407 -2.179 10.314", "F -0.898 0.581 10.314", "F -3.196 -0.641 11.327", "F -3.719 -3.401 11.327", "Mg 0.006 -5.006 12.089", "Mg -2.311 -2.246 12.089", "F -1.397 -3.841 12.856", "F -0.908 -1.081 12.856", "F -3.214 -2.323 13.855", "F -3.702 -5.083 13.855", "Mg 0.000 -6.677 14.623", "Mg -2.305 -3.917 14.623", "F -1.397 -5.510 15.391", "F -0.908 -2.750 15.391", "F -3.214 -3.993 16.391", "F -3.702 -6.752 16.391", "Mg -0.006 -8.348 17.158", "Mg -2.299 -5.588 17.158", "F -1.414 -7.193 17.920", "F -0.891 -4.433 17.920", "F -3.203 -5.655 18.933", "F -3.712 -8.415 18.933", "Mg 0.024 -10.016 19.698", "Mg -2.329 -7.256 19.698", "F -1.401 -8.859 20.398", "F -0.904 -6.099 20.398", "F -3.211 -7.357 21.523", "F -3.704 -10.117 21.523", "Mg -0.134 -11.755 22.185", "Mg -2.171 -8.995 22.185", "F -1.377 -10.526 22.955", "F -0.928 -7.767 22.955"]}}, "run_times": ["r²SCAN relaxation of the crystal, in VASP (6 atoms): 260 s on 16 vCPUs (AMD EPYC).", "a search of cuts and their faces on the learned potential PET-MAD (42 atoms): 284 s on 16 vCPUs (AMD EPYC).", "r²SCAN relaxation of a slab, in VASP (42 atoms): 1,028 s on 32 vCPUs (AMD EPYC).", "r²SCAN relaxation of a slab, from a shake, in VASP (42 atoms): 1,645 s on 32 vCPUs (AMD EPYC).", "r²SCAN single point of the closed cell, in VASP, 2 runs (42 atoms): 96 to 235 s each on 32 vCPUs (AMD EPYC).", "r²SCAN single point of a slab, in VASP, 3 runs (42 atoms): 179 to 1,063 s each on 32 vCPUs (AMD EPYC).", "r²SCAN single point of a partly opened cut, in VASP, 11 runs (42 atoms): 135 to 405 s each on 32 vCPUs (AMD EPYC, Intel Xeon).", "PBEsol relaxation of the crystal, in VASP (6 atoms): 31 s on 16 vCPUs (AMD EPYC).", "PBEsol single point of the closed cell, in VASP (42 atoms): 106 s on 32 vCPUs (AMD EPYC).", "PBEsol single point of a slab, in VASP, 2 runs (42 atoms): 251 to 274 s each on 32 vCPUs (AMD EPYC).", "PBEsol single point of a partly opened cut, in VASP (42 atoms): 158 s on 32 vCPUs (AMD EPYC).", "r²SCAN+rVV10 single point of the closed cell, in VASP (42 atoms): 175 s on 32 vCPUs (AMD EPYC).", "r²SCAN+rVV10 single point of a slab, in VASP, 2 runs (42 atoms): 347 to 349 s each on 32 vCPUs (AMD EPYC, Intel Xeon).", "r²SCAN+rVV10 single point of a partly opened cut, in VASP (42 atoms): 185 s on 32 vCPUs (AMD EPYC).", "HSE06 single point of the closed cell, in VASP (42 atoms): 2,769 s on 32 vCPUs (AMD EPYC).", "HSE06 single point of a slab, in VASP (42 atoms): 3,018 s on 32 vCPUs (AMD EPYC).", "a search of faces in a wider cell on the learned potential PET-MAD, 6 runs (84 atoms): 1,573 to 6,000 s each on 16 vCPUs (AMD EPYC).", "r²SCAN phonons and stiffness of the unstrained crystal, in VASP (24 atoms): 352 s on 32 vCPUs (Intel Xeon)."]}